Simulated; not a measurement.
{"property": "wetting of a surface by a metal: the energies of its first pseudomorphic layers", "metal": "Re", "substrate": "Au(110)", "series": ["Whole layers on Au(110), by the metal", "Whole layers of Re, by the substrate"], "slab": "The slab was cut from the bulk crystal, and its lowest 3 atoms are held. Its cell has 11 atoms.", "method": "Plane-wave PAW DFT, with a dipole correction, a 17×12 k-mesh shifted off Γ and 0.15 eV of Gaussian smearing, from which the energies are extrapolated to none. r²SCAN+rVV10 (cutoff 450 eV) chose the structures. PBEsol (420 eV), rev-vdW-DF2 (420 eV) and RPBE (420 eV) relaxed those again wherever they give a value, with no wider search. Each of these has its own lattice constant. In the DFT code each final energy had a search for lower electronic states with collinear spins, which doesn't try every magnetic order. There is no spin–orbit, zero-point or thermal term, and no vibrations were calculated. The free atom is in each method's lowest state, which needn't be the real atom's.", "search": "Each layer has one atom in the face's smallest cell. It was relaxed from each deep hollow of the best stack so far. The stacks of two and three were also built whole on the clean slab, with each layer in either of its two deepest places, and relaxed. Each method then relaxed the best again from a shifted start with no symmetry, while the other places may be saddles. The buried layer began as the first, with its atom and the substrate's top one swapped. The face's smallest cell allows nothing with a longer period, such as a slightly denser or looser layer, a dislocation, a ripple, or an alloy or antiferromagnetic order within a layer, any of which could lie lower. The clean face is unreconstructed too, which favours wetting where the real one reconstructs.", "definitions": "A layer's energy is the best stack's with it less the best without it, for each atom, over the unstrained bulk metal. If the first is negative, a whole layer is lower than large islands on this bare surface, so the metal wets it in equilibrium. If it's positive, this pseudomorphic layer alone doesn't wet.", "known_errors": "This method missed our own mark against measurements. In r²SCAN+rVV10 the first layer's sign gave the observed growth in 29 of 35 pairs, and wrongly said 'wets' in 1 and 'does not wet' in 5, while guessing that metals alone are wetted gets 29. Most of the latter misses are cobalt's. Real growth needn't be in equilibrium, and no nitride or carbide was among those pairs. On twelve of their own faces, metals' layers, which should be zero, were within 0.04 eV of it (about 1% of their cohesive energies). The smallest cell can hold a layer that isn't stable. ", "doubts": ["Some of these results are doubtful; see the notes after them."], "layers'_energies_over_the_bulk_metal_eV": {"layer 1": {"r²SCAN+rVV10": 3.19, "PBEsol": 3.11, "rev-vdW-DF2": 3.07, "RPBE": 3.15}, "layer 2": {"r²SCAN+rVV10": -0.35, "PBEsol": -0.34, "rev-vdW-DF2": -0.3, "RPBE": -0.22}, "layer 3": {"r²SCAN+rVV10": -0.17, "PBEsol": -0.2, "rev-vdW-DF2": -0.14, "RPBE": -0.11}}, "agreement_on_the_sign": {"layer 1": "all 4 methods agree", "layer 2": "all 4 methods agree", "layer 3": "all 4 methods agree"}, "first_layer's_change_of_the_surface_energy_J_per_m2": {"r²SCAN+rVV10": 4.3, "PBEsol": 4.22, "rev-vdW-DF2": 4.08, "RPBE": 4.05}, "first_layer's_binding_against_free_atoms_eV": {"r²SCAN+rVV10": 4.77, "PBEsol": 5.68, "rev-vdW-DF2": 5.01, "RPBE": 3.9}, "first_layer_buried_under_the_substrate's_top_layer_over_lying_on_it_eV": {"r²SCAN+rVV10": -0.88, "PBEsol": -0.99, "rev-vdW-DF2": -0.87, "RPBE": -0.79}, "free_atom's_unpaired_electrons": {"r²SCAN+rVV10": 5.0, "PBEsol": 5.0, "rev-vdW-DF2": 5.0, "RPBE": 5.0}, "bulk_metal_cohesive_energy_eV": {"r²SCAN+rVV10": 7.96, "PBEsol": 8.79, "rev-vdW-DF2": 8.08, "RPBE": 7.04}, "in_r²SCAN+rVV10": {"surface_cell_ang": [[2.9, 0.0], [0.0, 4.101]], "bulk_metal": "hcp, with a = 2.752 Å and c = 4.453 Å", "principal_strains_of_the_layers_percent": {"against fcc (110) at the same volume per atom": [5.7, 5.7]}, "clean_slab": {"work_function_eV": 4.99}, "with 1 layer": {"neighbours_beneath_from_the_first_layer_up": ["4 Au at 2.66 Å and 1 Au at 2.71 Å, and straight above Au at a depth of 2.71 Å"], "bader_charges_from_the_first_layer_up_e": [0.46], "Hirshfeld_moments_from_the_first_layer_up_muB": [1.09], "top_layer's_d_band_centre_within_-10_to_8_eV_of_the_Fermi_level_eV": -0.96, "work_function_eV": 4.8, "atoms_ang": ["Au 0.000 0.000 2.000", "Au 1.450 2.050 3.450", "Au 0.000 0.000 4.900", "Au 1.450 2.050 6.353", "Au 0.000 0.000 7.806", "Au 1.450 2.050 9.256", "Au 0.000 0.000 10.710", "Au 1.450 2.050 12.161", "Au 0.000 0.000 13.631", "Au 1.450 2.050 15.027", "Au 0.000 0.000 16.877", "Re 1.450 2.050 17.740"]}, "with 2 layers": {"neighbours_beneath_from_the_first_layer_up": ["2 Au at 2.92 Å, 1 Au at 2.99 Å and 2 Au at 3.06 Å, and straight above Au at a depth of 2.98 Å", "2 Re at 2.47 Å and 1 Au at 2.64 Å"], "bader_charges_from_the_first_layer_up_e": [0.19, 0.09], "Hirshfeld_moments_from_the_first_layer_up_muB": [0.0, 0.37], "top_layer's_d_band_centre_within_-10_to_8_eV_of_the_Fermi_level_eV": -0.82, "work_function_eV": 4.84, "atoms_ang": ["Au 0.000 0.000 2.000", "Au 1.450 2.050 3.450", "Au 0.000 0.000 4.900", "Au 1.450 2.050 6.350", "Au 0.000 0.000 7.804", "Au 1.451 2.050 9.253", "Au 0.002 0.000 10.704", "Au 1.454 2.050 12.163", "Au 0.004 0.000 13.594", "Au 1.444 2.051 15.092", "Au 0.000 0.000 16.453", "Re 1.590 2.050 18.076", "Re 2.547 4.101 19.071"]}, "with 3 layers": {"neighbours_beneath_from_the_first_layer_up": ["2 Au at 2.89 Å, 1 Au at 2.92 Å and 2 Au at 2.94 Å, and straight above Au at a depth of 2.92 Å", "2 Re at 2.73 Å, 1 Au at 2.79 Å and 2 Re at 2.94 Å", "1 Re at 2.33 Å and 2 Re at 2.61 Å, and straight above Re at a depth of 2.33 Å"], "top_layer's_other_places_over_this_one_eV": {"4 Re at 2.61 Å and 2 Re at 2.65 Å": 0.64}, "bader_charges_from_the_first_layer_up_e": [0.35, 0.1, -0.06], "Hirshfeld_moments_from_the_first_layer_up_muB": [0.0, 0.0, 0.0], "top_layer's_d_band_centre_within_-10_to_8_eV_of_the_Fermi_level_eV": -0.97, "work_function_eV": 4.43, "atoms_ang": ["Au 0.000 0.000 2.000", "Au 1.450 2.050 3.450", "Au 0.000 0.000 4.900", "Au 1.450 2.050 6.348", "Au -0.001 0.000 7.811", "Au 1.449 2.049 9.249", "Au -0.002 -0.001 10.717", "Au 1.446 2.048 12.155", "Au -0.008 -0.002 13.622", "Au 1.433 2.048 15.076", "Au -0.005 -0.002 16.508", "Re 1.497 2.049 17.994", "Re 2.740 4.099 19.289", "Re 4.396 6.150 20.319"]}, "with the buried layer": {"top_atoms_ang": ["Au 0.000 0.000 13.638", "Au 1.450 2.050 15.023", "Re 0.000 0.000 16.529", "Au 1.450 2.050 17.752"]}}, "notes_on_the_results": {"doubts": ["Under the stack of 1 an atom of the substrate moved by 0.5 Å in r²SCAN+rVV10, 0.5 Å in PBEsol, 0.5 Å in rev-vdW-DF2 and 0.6 Å in RPBE, so the energy there includes a change of the substrate itself.", "A stack of 1 under which the substrate had torn or sheared, by over 0.8 Å, was 0.07 eV lower in r²SCAN+rVV10, and was set aside."]}, "run_times": ["r²SCAN+rVV10 relaxation of a bulk metal in the DFT code, 2 runs (1 to 2 atoms): 8 to 15 s each on 8 vCPUs (AMD EPYC).", "r²SCAN+rVV10 relaxation of a clean slab (11 atoms): 105 s on 16 vCPUs (AMD EPYC).", "r²SCAN+rVV10 relaxation of whole layers, with the search for lower states, in the DFT code, 22 runs (12 to 14 atoms): 414 to 4,634 s each on 8 vCPUs (AMD EPYC, AMD EPYC 9755, Intel Xeon).", "r²SCAN+rVV10 relaxation of whole layers from a shifted start, with no symmetry, in the DFT code, 6 runs (12 to 14 atoms): 143 to 519 s each on 8 vCPUs (AMD EPYC, Intel Xeon).", "PBEsol relaxation of a bulk metal in the DFT code, 2 runs (1 to 2 atoms): 7 to 9 s each on 8 vCPUs (AMD EPYC).", "PBEsol relaxation of a clean slab (11 atoms): 14 s on 16 vCPUs (AMD EPYC).", "PBEsol relaxation of whole layers, with the search for lower states, in the DFT code, 4 runs (12 to 14 atoms): 134 to 345 s each on 8 vCPUs (AMD EPYC).", "PBEsol relaxation of whole layers from a shifted start, with no symmetry, in the DFT code, 4 runs (12 to 14 atoms): 127 to 247 s each on 8 vCPUs (AMD EPYC).", "rev-vdW-DF2 relaxation of a bulk metal in the DFT code, 2 runs (1 to 2 atoms): 7 to 11 s each on 8 vCPUs (AMD EPYC).", "rev-vdW-DF2 relaxation of a clean slab (11 atoms): 14 s on 16 vCPUs (AMD EPYC).", "rev-vdW-DF2 relaxation of whole layers, with the search for lower states, in the DFT code, 4 runs (12 to 14 atoms): 144 to 327 s each on 8 vCPUs (AMD EPYC).", "rev-vdW-DF2 relaxation of whole layers from a shifted start, with no symmetry, in the DFT code, 4 runs (12 to 14 atoms): 92 to 217 s each on 8 vCPUs (AMD EPYC).", "RPBE relaxation of a bulk metal in the DFT code, 2 runs (1 to 2 atoms): 7 to 8 s each on 8 vCPUs (AMD EPYC).", "RPBE relaxation of a clean slab (11 atoms): 13 s on 16 vCPUs (AMD EPYC).", "RPBE relaxation of whole layers, with the search for lower states, in the DFT code, 4 runs (12 to 14 atoms): 148 to 359 s each on 8 vCPUs (AMD EPYC).", "RPBE relaxation of whole layers from a shifted start, with no symmetry, in the DFT code, 4 runs (12 to 14 atoms): 120 to 249 s each on 8 vCPUs (AMD EPYC).", "r²SCAN+rVV10 single point of a clean slab, with the search for lower states, in the DFT code (11 atoms): 83 s on 16 vCPUs (AMD EPYC).", "r²SCAN+rVV10 states of a free atom in the DFT code (1 atoms): 34 s on 8 vCPUs (AMD EPYC).", "PBEsol single point of a clean slab, with the search for lower states, in the DFT code (11 atoms): 58 s on 16 vCPUs (AMD EPYC).", "PBEsol states of a free atom in the DFT code (1 atoms): 11 s on 8 vCPUs (AMD EPYC).", "rev-vdW-DF2 single point of a clean slab, with the search for lower states, in the DFT code (11 atoms): 54 s on 16 vCPUs (AMD EPYC).", "rev-vdW-DF2 states of a free atom in the DFT code (1 atoms): 17 s on 8 vCPUs (AMD EPYC).", "RPBE single point of a clean slab, with the search for lower states, in the DFT code (11 atoms): 54 s on 16 vCPUs (AMD EPYC).", "RPBE states of a free atom in the DFT code (1 atoms): 10 s on 8 vCPUs (AMD EPYC)."]}